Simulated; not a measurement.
{"material": "Fm-3m Cu(100) on I4₁/a BaWO₄(001)", "family": "metals on semiconductors and insulators", "design": {"substrate": "BaWO4", "film": "Cu", "fit": 1}, "method": "One abrupt interface between two stoichiometric slabs in vacuum, at 0 K, with the film strained to the substrate. Indices are on the axes of each space group's standard setting. Each crystal was relaxed beforehand in r²SCAN+rVV10 in VASP. The learned potential PET-MAD ranked its faces and endings, and with D3 chose the arrangement, and but for magnetic metals and some other magnets set the film's thinning and inner displacements and each slab's far face, which DFT holds as they are. r²SCAN+rVV10 in our DFT code (PAW, 480 eV, dipole correction) relaxed up to 6 Å on each side of the interface, and the same atoms of each slab alone, for up to three pairs of endings. The values are those of the pair with the highest work of separation less the cost of its two cuts, which is the potential's less what the bare slabs gain in DFT. Band edges are those of the unstrained bulk crystals in HSE06, plus any spin–orbit shift from r²SCAN in VASP, lined up by the atoms' potentials in each slab's middle, and followed to the interface along any field there.", "check_against_measurements": {"summary": "The barriers were compared with published measurements on 249 pairs, whatever face was measured and with a pair's two barriers related by its measured gap, and were 0.45 eV off for electrons and 0.53 for holes (root mean square), with the largest misses on wide gaps. Their differences between two substrates under one metal beat predicting none, though for electrons only narrowly without the gaps of over 5 eV, but those between two metals on one substrate didn't: they were 0.44 eV off against 0.38, though 70% of those measured at 0.2 eV or more had the right sign. The works were compared with those of 62 pairs, mostly from liquid drops on ceramics or glass and then raised by 28% (the median by which the solid metals' calculated surface energies exceed their liquids' measured surface tensions), and were 0.76 J/m² too high on average, most of all on nitrides, SiC and diamond, and their differences were worse than predicting none (1.04 against 0.54 J/m²). The dipole is unchecked. Where two metals' barriers were calculated to differ by 0.65 eV or more, the measured difference was typically a third of that, so a ranking of metals is the calculation's, and may not hold in real contacts. The 25 electron barriers that were calculated at 0.6 eV or less, with 1.5 eV or more for holes, were 0.5 eV too low on average. About a fifth of the library was added after this comparison: most of its magnets, ordered alloys and semimetals, every crystal of over 24 atoms, and those with Pr, Nd or a noble gas. Eleven electron barriers with those metals, seven of them Cr's, were then 0.77 eV off, or 0.43 without Cr on BN, which was 2.2 eV too low. Three more were stopped unfinished.", "properties": {"electron barrier": {"bar": "missed, with an error in a change of substrate of 0.63 eV, against a bar of 0.40 and 1.31 for predicting no change", "least_change_taken_as_resolved": "0.65 eV"}, "hole barrier": {"bar": "missed, with an error in a change of substrate of 0.80 eV, against a bar of 0.40 and 1.71 for predicting no change", "least_change_taken_as_resolved": "0.8 eV"}}, "failed": {"a barrier's change between two metals on one substrate": "an error of 0.44 eV, against a bar of 0.40 and 0.38 for predicting no change", "work of separation": "an error in a change of 1.04 J/m², against a bar of 0.45 and 0.54 for predicting no change"}}, "warnings": ["Nothing tests how far the two crystals would react in time, or whether this interface could be grown. Other faces, endings or oxygen contents can give very different values."], "caution": "Some of these results are doubtful; see the notes after them.", "substrate": {"formula": "BaWO4", "space_group": "I4_1/a", "lattice_lengths_A": [5.609, 5.609, 12.56], "face": "(001)", "cells_in_the_ending": 1, "outer_planes_before_relaxing": "O₂, BaW at 1.0 Å, O₂ at 2.0 Å", "on_the_relaxed_bare_face": "each element's outermost atom lies at a depth of 0.0 Å for O, 0.9 Å for Ba and 1.0 Å for W", "hse06_gap_eV": 6.22, "r2scan_rvv10_gap_without_spin_orbit_coupling_eV": 5.19, "spin_orbit_coupling_included": true, "bare_ionisation_energy_eV": 8.03, "bare_electron_affinity_eV": 1.81}, "film": {"formula": "Cu", "space_group": "Fm-3m", "lattice_lengths_A": [3.569, 3.569, 3.569], "face": "(100)", "cells_in_the_ending": 1, "outer_planes_before_relaxing": "Cu, Cu at 1.8 Å", "note": "The lattice lengths are the unstrained crystal's, and the bare levels the strained film's.", "bare_work_function_eV": 4.58}, "fit": "5 cells of Cu(100) on 1 of BaWO₄(001), with [031] along [100], in 31.5 Å² and 71 atoms; the film is strained by −0.6% and −0.6% in the plane and +0.9% along its normal", "values": {"electron_barrier_eV": 1.55, "hole_barrier_eV": 4.66, "work_of_separation_J_per_m2": 0.71, "shortest_distance_across_A": 2.1, "interface_dipole_eV": 1.21}, "standard_errors": {}, "definitions": {"electron_barrier_eV": "The substrate's conduction edge less the Fermi level.", "hole_barrier_eV": "The Fermi level less the substrate's valence edge.", "work_of_separation_J_per_m2": "The energy to part the interface into two relaxed slabs, with the film still strained.", "shortest_distance_across_A": "The shortest distance between an atom of the substrate and one of the film.", "interface_dipole_eV": "How far joining raises the film's levels against the substrate's, from where a common vacuum level puts them."}, "search": ["the learned potential PET-MAD, with D3's dispersion, relaxed 32 placings, and has a work of separation of 0.90 J/m² for this one", "BaWO₄ ends, before relaxing and in one cell of its face, in O₂, BaW at 1.0 Å, O₂ at 2.0 Å"], "other_endings": [], "bonding": "shortest distance across 2.10 Å (Cu–O, the film's atom first); contacts within 1.17 times their covalent radii and 0.7 Å of both atoms' shortest: Cu–O 6.4 per nm² at 2.10 Å, Cu–Ba 3.2 per nm² at 3.15 Å", "structure": {"cell_A": [[5.609, 0.0, 0.0], [0.0, 5.609, 0.0], [0.0, 0.0, 44.8]], "symbols": "O O Ba W O O O O Ba W O O O O Ba W O O O O Ba W O O O O Ba W O O O O Ba W O O Cu Cu Cu Cu Cu Cu Cu Cu Cu Cu Cu Cu Cu Cu Cu Cu Cu Cu Cu Cu Cu Cu Cu Cu Cu Cu Cu Cu Cu Cu Cu Cu Cu Cu Cu", "substrate_atoms": 36, "positions_from_the_learned_potential_A": [[1.21, 3.6, 7.27], [4.38, 2.01, 7.27], [2.81, 5.61, 8.19], [5.61, 2.8, 8.28], [4.8, 4.11, 9.22], [0.81, 1.49, 9.21], [3.53, 1.51, 10.35], [2.08, 4.1, 10.35], [0.0, 0.0, 11.34], [2.81, 2.8, 11.34], [1.51, 2.09, 12.33], [4.1, 3.52, 12.33], [4.1, 0.72, 13.47], [1.51, 4.89, 13.47], [0.0, 2.8, 14.47], [2.8, 0.0, 14.47], [2.09, 1.3, 15.47], [3.52, 4.31, 15.47], [0.72, 4.31, 16.61], [4.89, 1.3, 16.61], [2.8, 2.8, 17.61], [0.0, 0.0, 17.61], [4.31, 4.89, 18.61], [1.3, 0.72, 18.61], [1.3, 3.52, 19.75], [4.31, 2.09, 19.75], [2.81, 0.0, 20.68], [5.61, 2.8, 20.74], [4.87, 4.07, 21.77], [0.73, 1.53, 21.77], [3.52, 1.46, 22.89], [2.08, 4.14, 22.87], [0.0, 5.6, 23.87], [2.8, 2.8, 23.8], [1.49, 2.14, 24.82], [4.1, 3.49, 24.83], [1.1, 2.26, 37.53], [0.54, 3.94, 35.79], [1.11, 2.26, 34.0], [0.55, 3.94, 32.23], [1.11, 2.26, 30.47], [0.54, 3.9, 28.67], [1.12, 2.23, 26.83], [2.23, 4.51, 37.53], [1.67, 0.58, 35.79], [2.23, 4.5, 34.0], [1.67, 0.58, 32.23], [2.21, 4.5, 30.46], [1.67, 0.61, 28.7], [2.18, 4.55, 26.97], [4.47, 3.38, 37.53], [3.91, 5.07, 35.79], [4.47, 3.38, 34.0], [3.91, 5.07, 32.23], [4.47, 3.38, 30.47], [3.9, 5.04, 28.7], [4.45, 3.41, 26.84], [5.59, 0.02, 37.53], [5.03, 1.7, 35.79], [5.59, 0.02, 34.0], [5.03, 1.7, 32.23], [5.59, 0.02, 30.45], [5.03, 1.74, 28.66], [5.59, 0.02, 27.05], [3.35, 1.14, 37.53], [2.79, 2.82, 35.79], [3.35, 1.14, 34.0], [2.79, 2.82, 32.23], [3.36, 1.14, 30.46], [2.79, 2.82, 28.66], [3.4, 1.09, 26.97]], "relaxed_positions_A": [[1.21, 3.6, 7.27], [4.38, 2.01, 7.27], [2.81, 5.61, 8.19], [5.61, 2.8, 8.28], [4.8, 4.11, 9.22], [0.81, 1.49, 9.21], [3.53, 1.51, 10.35], [2.08, 4.1, 10.35], [0.0, 0.0, 11.34], [2.81, 2.8, 11.34], [1.51, 2.09, 12.33], [4.1, 3.52, 12.33], [4.1, 0.72, 13.47], [1.51, 4.89, 13.47], [0.0, 2.8, 14.47], [2.8, 0.0, 14.47], [2.09, 1.3, 15.47], [3.52, 4.31, 15.47], [0.72, 4.31, 16.61], [4.89, 1.3, 16.61], [2.8, 2.8, 17.61], [0.0, 0.0, 17.61], [4.31, 4.89, 18.61], [1.3, 0.72, 18.61], [1.3, 3.52, 19.75], [4.31, 2.09, 19.75], [2.8, 0.0, 20.73], [5.61, 2.81, 20.76], [4.88, 4.09, 21.76], [0.73, 1.52, 21.76], [3.54, 1.47, 22.84], [2.06, 4.13, 22.83], [-0.0, 5.61, 23.93], [2.8, 2.81, 23.77], [1.51, 2.13, 24.81], [4.08, 3.49, 24.81], [1.1, 2.26, 37.62], [0.54, 3.94, 35.88], [1.11, 2.26, 34.09], [0.54, 3.94, 32.32], [1.11, 2.26, 30.53], [0.54, 3.9, 28.72], [1.13, 2.24, 26.87], [2.22, 4.5, 37.62], [1.66, 0.58, 35.88], [2.23, 4.5, 34.09], [1.67, 0.58, 32.32], [2.22, 4.5, 30.53], [1.67, 0.61, 28.75], [2.18, 4.55, 27.02], [4.47, 3.38, 37.62], [3.91, 5.06, 35.88], [4.47, 3.38, 34.09], [3.91, 5.06, 32.32], [4.47, 3.38, 30.53], [3.91, 5.03, 28.75], [4.45, 3.4, 26.87], [5.59, 0.01, 37.62], [5.03, 1.7, 35.88], [5.59, 0.01, 34.09], [5.03, 1.7, 32.32], [5.59, 0.01, 30.51], [5.04, 1.74, 28.72], [5.59, 0.01, 27.09], [3.35, 1.14, 37.62], [2.79, 2.82, 35.88], [3.35, 1.14, 34.09], [2.79, 2.82, 32.32], [3.36, 1.14, 30.53], [2.79, 2.82, 28.7], [3.39, 1.09, 27.02]], "largest_force_eV_per_A": 0.066}, "notes_on_the_results": {"known_limit": "Against measurements of liquid metals on crystals with a gap, this method's works of separation did worse than predicting no change. They are those of ideal, clean faces, and can be many times the measured ones, above all on diamond, SiC and nitrides. Our DFT code often warns that a k-mesh, which is shifted off Γ, lacks the crystal's symmetry. For 107 bulk crystals with that warning, the HSE06 gaps were within 0.1 eV of VASP's. Its effect on the slabs is untested. "}, "run_times": ["structure search with the learned potential PET-MAD and D3 (71 atoms): 123 s on 16 vCPUs (AMD EPYC).", "r²SCAN+rVV10 potentials and edges of a bulk crystal in our DFT code (12 atoms): 6 s on 16 vCPUs (AMD EPYC).", "HSE06 band edges of a bulk crystal in our DFT code (12 atoms): 25 s on 16 vCPUs (Intel Xeon).", "r²SCAN+rVV10 relaxation of a slab in our DFT code, 3 runs (35 to 71 atoms): 37 to 328 s each on 16 vCPUs (AMD EPYC, Intel Xeon).", "r²SCAN+rVV10 single point of a slab in our DFT code, 3 runs (35 to 71 atoms): 24 to 169 s each on 16 vCPUs (AMD EPYC, Intel Xeon)."]}